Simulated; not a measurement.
{"material": "Fm-3m TaC(100) on P-3m1 HfSe₂(0001)", "family": "metals on semiconductors and insulators", "design": {"substrate": "HfSe2", "film": "TaC", "fit": 1}, "method": "One abrupt interface between two stoichiometric slabs in vacuum, at 0 K, with the film strained to the substrate. Indices are on the axes of each space group's standard setting. Each crystal was relaxed beforehand in r²SCAN+rVV10 in VASP. The learned potential PET-MAD ranked its faces and endings, and with D3 chose the arrangement, and but for magnetic metals and some other magnets set the film's thinning and inner displacements and each slab's far face, which DFT holds as they are. r²SCAN+rVV10 in our DFT code (PAW, 480 eV, dipole correction) relaxed up to 6 Å on each side of the interface, and the same atoms of each slab alone, for up to three pairs of endings. The values are those of the pair with the highest work of separation less the cost of its two cuts, which is the potential's less what the bare slabs gain in DFT. Band edges are those of the unstrained bulk crystals in HSE06, plus any spin–orbit shift from r²SCAN in VASP, lined up by the atoms' potentials in each slab's middle, and followed to the interface along any field there.", "check_against_measurements": {"summary": "The barriers were compared with published measurements on 249 pairs, whatever face was measured and with a pair's two barriers related by its measured gap, and were 0.45 eV off for electrons and 0.53 for holes (root mean square), with the largest misses on wide gaps. Their differences between two substrates under one metal beat predicting none, though for electrons only narrowly without the gaps of over 5 eV, but those between two metals on one substrate didn't: they were 0.44 eV off against 0.38, though 70% of those measured at 0.2 eV or more had the right sign. The works were compared with those of 62 pairs, mostly from liquid drops on ceramics or glass and then raised by 28% (the median by which the solid metals' calculated surface energies exceed their liquids' measured surface tensions), and were 0.76 J/m² too high on average, most of all on nitrides, SiC and diamond, and their differences were worse than predicting none (1.04 against 0.54 J/m²). The dipole is unchecked. Where two metals' barriers were calculated to differ by 0.65 eV or more, the measured difference was typically a third of that, so a ranking of metals is the calculation's, and may not hold in real contacts. The 25 electron barriers that were calculated at 0.6 eV or less, with 1.5 eV or more for holes, were 0.5 eV too low on average. About a fifth of the library was added after this comparison: most of its magnets, ordered alloys and semimetals, every crystal of over 24 atoms, and those with Pr, Nd or a noble gas. Eleven electron barriers with those metals, seven of them Cr's, were then 0.77 eV off, or 0.43 without Cr on BN, which was 2.2 eV too low. Three more were stopped unfinished.", "properties": {"electron barrier": {"bar": "missed, with an error in a change of substrate of 0.63 eV, against a bar of 0.40 and 1.31 for predicting no change", "least_change_taken_as_resolved": "0.65 eV"}, "hole barrier": {"bar": "missed, with an error in a change of substrate of 0.80 eV, against a bar of 0.40 and 1.71 for predicting no change", "least_change_taken_as_resolved": "0.8 eV"}}, "failed": {"a barrier's change between two metals on one substrate": "an error of 0.44 eV, against a bar of 0.40 and 0.38 for predicting no change", "work of separation": "an error in a change of 1.04 J/m², against a bar of 0.45 and 0.54 for predicting no change"}}, "warnings": ["Nothing tests how far the two crystals would react in time, or whether this interface could be grown. Other faces, endings or oxygen contents can give very different values."], "caution": "Some of these results are doubtful; see the notes after them.", "substrate": {"formula": "HfSe2", "space_group": "P-3m1", "lattice_lengths_A": [3.755, 3.755, 6.19], "face": "(0001)", "cells_in_the_ending": 1, "outer_planes_before_relaxing": "Se, Hf at 1.6 Å", "on_the_relaxed_bare_face": "each element's outermost atom lies at a depth of 0.0 Å for Se and 1.6 Å for Hf", "hse06_gap_eV": 1.0, "r2scan_rvv10_gap_without_spin_orbit_coupling_eV": 0.78, "spin_orbit_coupling_included": true, "bare_ionisation_energy_eV": 5.86, "bare_electron_affinity_eV": 4.86}, "film": {"formula": "TaC", "space_group": "Fm-3m", "lattice_lengths_A": [4.455, 4.455, 4.455], "face": "(100)", "cells_in_the_ending": 1, "outer_planes_before_relaxing": "TaC, TaC at 2.2 Å", "on_the_relaxed_bare_face": "each element's outermost atom lies at a depth of 0.0 Å for C and 0.2 Å for Ta", "note": "The lattice lengths are the unstrained crystal's, and the bare levels the strained film's.", "bare_work_function_eV": 3.7}, "fit": "6 cells of TaC(100) on 5 of HfSe₂(0001), with [01-1] along [1-100], in 61.0 Å² and 132 atoms; the film is strained by +3.2% and −0.7% in the plane and −0.1% along its normal", "values": {"electron_barrier_eV": 0.17, "hole_barrier_eV": 0.83, "work_of_separation_J_per_m2": 0.87, "shortest_distance_across_A": 2.84, "interface_dipole_eV": -1.33}, "standard_errors": {"electron_barrier_eV": 0.2, "hole_barrier_eV": 0.2, "interface_dipole_eV": 0.2}, "definitions": {"electron_barrier_eV": "The substrate's conduction edge less the Fermi level.", "hole_barrier_eV": "The Fermi level less the substrate's valence edge.", "work_of_separation_J_per_m2": "The energy to part the interface into two relaxed slabs, with the film still strained.", "shortest_distance_across_A": "The shortest distance between an atom of the substrate and one of the film.", "interface_dipole_eV": "How far joining raises the film's levels against the substrate's, from where a common vacuum level puts them.", "standard_errors": "Rough allowances for tied endings, a field in a slab, charge in r²SCAN's bands or a semimetal's gap on the k-mesh. They aren't statistical, and leave out the method's own error."}, "search": ["the learned potential PET-MAD, with D3's dispersion, relaxed 32 placings, and has a work of separation of 0.91 J/m² for this one", "HfSe₂ ends, before relaxing and in one cell of its face, in Se, Hf at 1.6 Å", "TaC ends, before relaxing and in one cell of its face, in TaC, TaC at 2.2 Å"], "other_endings": [], "bonding": "shortest distance across 2.84 Å (Ta–Se, the film's atom first); contacts within 1.17 times their covalent radii and 0.7 Å of both atoms' shortest: Ta–Se 9.8 per nm² at 2.84–3.33 Å", "structure": {"cell_A": [[0.0, 6.503, 0.0], [-9.387, -3.252, 0.0], [0.0, 0.0, 50.4]], "symbols": "Se Hf Se Se Hf Se Se Hf Se Se Hf Se Se Hf Se Se Hf Se Se Hf Se Se Hf Se Se Hf Se Se Hf Se Se Hf Se Se Hf Se Se Hf Se Se Hf Se Se Hf Se Se Hf Se Se Hf Se Se Hf Se Se Hf Se Se Hf Se Ta C Ta C Ta C Ta C Ta C Ta C Ta C Ta C Ta C Ta C Ta C Ta C Ta C Ta C Ta C Ta C Ta C Ta C Ta C Ta C Ta C Ta C Ta C Ta C Ta C Ta C Ta C Ta C Ta C Ta C Ta C Ta C Ta C Ta C Ta C Ta C", "substrate_atoms": 60, "positions_from_the_learned_potential_A": [[-5.63, 1.08, 7.37], [-7.51, -0.01, 8.93], [-7.51, 2.17, 10.48], [-5.63, 1.08, 13.58], [-7.51, 0.0, 15.14], [-7.51, 2.17, 16.69], [-5.63, 1.08, 19.77], [-7.51, 0.0, 21.33], [-7.51, 2.17, 22.88], [-5.64, 1.08, 25.95], [-7.52, 0.01, 27.49], [-7.48, 2.19, 29.1], [-1.88, 1.08, 7.37], [-3.76, -0.01, 8.93], [-3.76, 2.17, 10.48], [-1.88, 1.08, 13.58], [-3.75, 0.0, 15.14], [-3.75, 2.17, 16.69], [-1.88, 1.08, 19.77], [-3.75, 0.0, 21.33], [-3.75, 2.17, 22.88], [-1.89, 1.1, 25.94], [-3.76, 0.02, 27.48], [-3.79, 2.19, 29.09], [-3.76, 4.33, 7.37], [-5.64, 3.25, 8.93], [-5.63, -1.08, 10.48], [-3.75, 4.34, 13.58], [-5.63, 3.25, 15.14], [-5.63, -1.08, 16.69], [-3.75, 4.34, 19.77], [-5.63, 3.25, 21.33], [-5.63, -1.08, 22.88], [-3.74, 4.36, 25.94], [-5.64, 3.27, 27.44], [-5.63, -1.09, 29.04], [-7.51, -2.17, 7.37], [-0.0, 6.5, 8.93], [-0.0, 2.17, 10.48], [-7.51, -2.17, 13.58], [0.0, 0.0, 15.14], [-0.0, 2.17, 16.69], [-7.51, -2.17, 19.77], [0.0, 0.0, 21.33], [-0.0, 2.17, 22.88], [-7.52, -2.14, 25.94], [-0.0, 0.02, 27.46], [-0.07, 2.17, 29.09], [-0.0, 4.33, 7.37], [-1.88, 3.25, 8.93], [-1.88, 5.42, 10.48], [-0.0, 4.34, 13.58], [-1.88, 3.25, 15.14], [-1.88, 5.42, 16.69], [-0.0, 4.34, 19.77], [-1.88, 3.25, 21.33], [-1.88, 5.42, 22.88], [-9.38, 1.09, 25.95], [-1.88, 3.27, 27.46], [-1.81, 5.42, 29.09], [-2.54, 0.58, 42.82], [-0.97, 2.2, 43.03], [-0.97, 5.46, 40.69], [-2.54, 0.58, 40.76], [-2.54, 0.58, 38.52], [-4.1, -1.05, 38.52], [-0.97, 5.46, 36.29], [-2.54, 0.58, 36.33], [-2.53, 0.61, 34.12], [-1.0, 5.45, 34.06], [-1.03, 5.46, 31.96], [-2.53, 0.58, 31.83], [-2.54, 3.83, 42.82], [-0.97, 5.46, 43.03], [-0.97, 2.2, 40.69], [-2.54, 3.83, 40.76], [-2.54, 3.83, 38.52], [-4.1, 2.2, 38.52], [-0.98, 2.21, 36.29], [-2.54, 3.83, 36.33], [-2.53, 3.8, 34.12], [-0.95, 2.2, 34.06], [-0.91, 2.2, 31.97], [-2.54, 3.83, 31.84], [-5.66, 0.58, 42.82], [-4.1, 2.2, 43.03], [-4.1, -1.05, 40.69], [-5.67, 0.58, 40.76], [-5.67, 0.58, 38.52], [-7.23, -1.05, 38.52], [-4.1, -1.04, 36.29], [-5.67, 0.58, 36.33], [-5.67, 0.63, 34.13], [-4.11, -1.05, 34.08], [-4.13, -1.05, 32.03], [-5.66, 0.58, 31.85], [-5.66, 3.83, 42.82], [-4.1, -1.05, 43.03], [-4.1, 2.2, 40.69], [-5.67, 3.83, 40.76], [-5.67, 3.83, 38.52], [-7.23, 2.2, 38.52], [-4.1, 2.2, 36.29], [-5.67, 3.83, 36.33], [-5.67, 3.77, 34.13], [-4.09, 2.2, 34.06], [-4.07, 2.21, 31.95], [-5.66, 3.83, 31.85], [-8.79, 0.58, 42.82], [-7.23, 2.2, 43.03], [-7.23, -1.05, 40.69], [-8.8, 0.58, 40.76], [-8.8, 0.58, 38.52], [-0.98, 2.2, 38.52], [-7.23, -1.05, 36.29], [-8.8, 0.58, 36.33], [-8.81, 0.61, 34.13], [-7.22, -1.05, 34.08], [-7.2, -1.04, 32.04], [-8.79, 0.58, 31.84], [-8.79, -2.67, 42.82], [-7.23, -1.05, 43.03], [-7.23, 2.2, 40.69], [-8.8, -2.67, 40.76], [-8.8, -2.67, 38.52], [-0.98, 5.46, 38.52], [-7.23, 2.2, 36.29], [-8.8, -2.67, 36.33], [-8.81, -2.71, 34.13], [-7.24, 2.2, 34.06], [-7.25, 2.21, 31.95], [-8.79, -2.68, 31.84]], "relaxed_positions_A": [[-5.63, 1.08, 7.37], [-7.51, -0.01, 8.93], [-7.51, 2.17, 10.48], [-5.63, 1.08, 13.58], [-7.51, 0.0, 15.14], [-7.51, 2.17, 16.69], [-5.63, 1.08, 19.77], [-7.51, 0.0, 21.33], [-7.51, 2.17, 22.88], [-5.63, 1.08, 25.96], [-7.51, 0.02, 27.52], [-7.48, 2.2, 29.1], [-1.88, 1.08, 7.37], [-3.76, -0.01, 8.93], [-3.76, 2.17, 10.48], [-1.88, 1.08, 13.58], [-3.75, 0.0, 15.14], [-3.75, 2.17, 16.69], [-1.88, 1.08, 19.77], [-3.75, 0.0, 21.33], [-3.75, 2.17, 22.88], [-1.9, 1.09, 25.96], [-3.76, 0.02, 27.52], [-3.79, 2.2, 29.1], [-3.76, 4.33, 7.37], [-5.64, 3.25, 8.93], [-5.63, -1.08, 10.48], [-3.75, 4.34, 13.58], [-5.63, 3.25, 15.14], [-5.63, -1.08, 16.69], [-3.75, 4.34, 19.77], [-5.63, 3.25, 21.33], [-5.63, -1.08, 22.88], [-3.75, 4.36, 25.95], [-5.63, 3.28, 27.45], [-5.63, -1.09, 29.08], [-7.51, -2.17, 7.37], [-0.0, 6.5, 8.93], [-0.0, 2.17, 10.48], [-7.51, -2.17, 13.58], [0.0, 0.0, 15.14], [0.0, 2.17, 16.69], [-7.51, -2.17, 19.77], [0.0, 0.0, 21.33], [0.0, 2.17, 22.88], [-7.52, -2.14, 25.95], [-0.0, 0.03, 27.47], [-0.06, 2.18, 29.09], [-0.0, 4.33, 7.37], [-1.88, 3.25, 8.93], [-1.88, 5.42, 10.48], [0.0, 4.34, 13.58], [-1.88, 3.25, 15.14], [-1.88, 5.42, 16.69], [0.0, 4.34, 19.77], [-1.88, 3.25, 21.33], [-1.88, 5.42, 22.88], [-9.37, 1.09, 25.96], [-1.88, 3.28, 27.47], [-1.81, 5.43, 29.09], [-2.53, 0.58, 42.81], [-0.97, 2.2, 43.03], [-0.97, 5.45, 40.69], [-2.54, 0.57, 40.76], [-2.54, 0.57, 38.52], [-4.1, -1.05, 38.52], [-0.96, 5.46, 36.27], [-2.54, 0.57, 36.32], [-2.54, 0.61, 34.11], [-1.0, 5.45, 34.06], [-1.01, 5.45, 31.95], [-2.54, 0.58, 31.86], [-2.53, 3.83, 42.81], [-0.97, 5.45, 43.03], [-0.97, 2.2, 40.69], [-2.54, 3.83, 40.76], [-2.54, 3.83, 38.52], [-4.1, 2.2, 38.52], [-0.98, 2.19, 36.27], [-2.54, 3.83, 36.32], [-2.53, 3.8, 34.11], [-0.95, 2.2, 34.06], [-0.93, 2.2, 31.96], [-2.54, 3.83, 31.86], [-5.66, 0.58, 42.81], [-4.1, 2.2, 43.03], [-4.1, -1.05, 40.69], [-5.66, 0.57, 40.76], [-5.67, 0.57, 38.52], [-7.23, -1.05, 38.52], [-4.1, -1.04, 36.26], [-5.67, 0.57, 36.33], [-5.67, 0.64, 34.11], [-4.11, -1.05, 34.07], [-4.13, -1.05, 32.0], [-5.67, 0.58, 31.87], [-5.66, 3.83, 42.81], [-4.1, -1.05, 43.03], [-4.1, 2.2, 40.69], [-5.66, 3.83, 40.76], [-5.67, 3.83, 38.52], [-7.23, 2.2, 38.52], [-4.1, 2.19, 36.29], [-5.66, 3.83, 36.33], [-5.66, 3.76, 34.12], [-4.09, 2.2, 34.07], [-4.08, 2.2, 31.93], [-5.67, 3.82, 31.87], [-8.79, 0.58, 42.81], [-7.23, 2.2, 43.03], [-7.23, -1.05, 40.69], [-8.79, 0.57, 40.76], [-8.8, 0.57, 38.52], [-0.97, 2.2, 38.52], [-7.24, -1.06, 36.26], [-8.8, 0.57, 36.32], [-8.79, 0.61, 34.11], [-7.22, -1.05, 34.07], [-7.21, -1.05, 32.01], [-8.79, 0.57, 31.86], [-8.79, -2.67, 42.81], [-7.23, -1.05, 43.03], [-7.23, 2.2, 40.69], [-8.79, -2.68, 40.76], [-8.8, -2.68, 38.52], [-0.97, 5.45, 38.52], [-7.23, 2.2, 36.29], [-8.79, -2.67, 36.33], [-8.79, -2.71, 34.11], [-7.24, 2.2, 34.07], [-7.25, 2.2, 31.93], [-8.79, -2.68, 31.87]], "largest_force_eV_per_A": 0.033}, "notes_on_the_results": {"known_limit": "Against measurements of liquid metals on crystals with a gap, this method's works of separation did worse than predicting no change. They are those of ideal, clean faces, and can be many times the measured ones, above all on diamond, SiC and nitrides. ", "warnings": ["The Fermi level has reached r²SCAN's own conduction band, whose carriers hold it back, so the barriers are less sure. The edges are read just behind the relaxed atoms."]}, "run_times": ["structure search with the learned potential PET-MAD and D3 (132 atoms): 159 s on 16 vCPUs (AMD EPYC).", "r²SCAN+rVV10 potentials and edges of a bulk crystal in our DFT code (3 atoms): 3 s on 16 vCPUs (AMD EPYC).", "HSE06 band edges of a bulk crystal in our DFT code (3 atoms): 6 s on 16 vCPUs (AMD EPYC).", "r²SCAN+rVV10 relaxation of a slab in our DFT code, 3 runs (60 to 132 atoms): 45 to 872 s each on 16 vCPUs (AMD EPYC).", "r²SCAN+rVV10 single point of a slab in our DFT code, 3 runs (60 to 132 atoms): 85 to 516 s each on 16 vCPUs (AMD EPYC)."]}